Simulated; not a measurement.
{"reaction": "HfCl4 + Al(N(CH3)2)3 → Hf(N(CH3)2)Cl3 + Al(N(CH3)2)2Cl", "what": "Exchange of ligands in the gas: Cl on Hf changes places with N(CH3)2 on the Al of Al(N(CH3)2)3.", "about": "One reaction of two uncharged molecules in the gas. The first is a precursor for atomic layer or chemical vapour deposition, a fragment of one or the product of its earlier exchanges, and the other a co-reactant, etchant, by-product or radical that it may meet. Such reactions run where doses overlap, and are only analogues of those on a surface. The reaction was listed by rule, so the same pair may react faster in another way, and its molecules may never have been made. Each is taken as a monomer, though some, such as BH3 and many of Al's, dimerise. Formulas show which atoms are joined, and no multiple bonds.", "method": {"program": "PySCF 2.15.1, in Gaussian basis sets with density fitting. Elements beyond Kr have scalar-relativistic core potentials, and lighter ones no relativity.", "search": "The learned potential OrbMol-v2 searched each molecule's shapes, conformers and spins. It sought the path from random guesses with the bonds half made, and by drawing the free molecules together, and followed each saddle down on both sides. Isomers of one complex are taken to interconvert freely.", "structures": "The lowest few forms of each molecule and the lowest path's saddles were relaxed in ωB97X-D3(BJ), in def2-TZVP with def2-SVP on C and H. So were that path's intermediates, and the reactants' complex and the deepest one where the potential binds them by over 34 kJ/mol, in one whole spin. That functional also gave the harmonic vibrations (by finite differences), the dipoles, the Mayer bond orders and the Hirshfeld charges, whose free atoms are spherical, spin-restricted Hartree–Fock ones.", "energies": "Single points on those structures in def2-TZVPD, with no counterpoise correction. ωB97M-V is the main method, and each molecule has the spin that is lowest in it. Open shells are unrestricted, and so is a singlet saddle, pair's complex or molecule with a partly filled d shell, where ωB97X-D3(BJ) finds that lower. Those states were tested for stability only in that functional, from which the others start. The d⁰ molecules of Cr, Ru and Os were tested too, unless a doubt says otherwise, but are taken as open shells only where all four functionals prefer that by 8 kJ/mol or more, since exact exchange favours it. Other singlet molecules are restricted and untested. r²SCAN has no exact exchange, and usually puts barriers too low. Spin–orbit coupling is left out, but for the levels of free O, OH and halogen atoms, which are from separate first-order PBE0 runs in our DFT code.", "thermal_terms": "Ideal gases at 1 bar, of rigid rotors with unscaled harmonic vibrations, each in one conformer. The entropy of modes under about 100 cm⁻¹ is damped by Grimme's formula. All the methods share these terms.", "rates": "Transition-state theory from the free reactants over each saddle, with Eckart's tunnelling. That is in series with their meeting, as hard spheres 5 Å across, and with the products' parting, by detailed balance with such a meeting (or for a single product, with its falling apart at kT/h). They're forward rates, in the limit of high pressure, with any complex in a steady state. An error of 10 kJ/mol changes one eightfold at 300 °C. The shared entropies' error can be tenfold too, and isn't in the spread."}, "known_errors": ["Against measurements on small molecules, ωB97M-V missed three of our five marks. Its reaction enthalpies are off by 7 kJ/mol on average (8%) in 27 cases with no transition metal, which passed, and by 20 (24%) in 14 with one, which missed. Its 16 rates of abstraction are off threefold on average, which passed. Its 12 other rates are off twentyfold, and their changes between like cases by 106%, which missed. The worst are its only two of transition metals: Ti(NMe2)4 with NH3 is ten million times too slow, for no known reason, and Fe(CO)4 with H2, which changes spin, 20,000 times too fast. Its 20 activation energies are off by 7 kJ/mol (42%), which missed. In that order CCSD(T), which lacks that Ti case, is off by 6%, 16%, elevenfold, eightfold and 21%. Four more cases have no calculated rate. Nearly all the rates are of silanes and germanes, and none is of Mo, W, Ru, Rh or Ir, nor of an exchange between centres, a silylation, an addition to an oxo or a transfer of O.", "In 47 random cases with a rate, most of them small, a separate search from other random starts gave one over ten times higher in 1 (2%), by 300,000 times, and over ten times lower in 2.", "DFT refines only the potential's lowest saddle for a stage, unless that fails. "], "molecules": {"HfCl4": {"spin": "singlet", "reacting_bonds": ["Hf–Cl 2.31 Å, order 1.17"], "charges_e": ["Hf +0.66"], "dipole_D": 0.0, "symmetry_number": 12}, "Al(N(CH3)2)3": {"spin": "singlet", "reacting_bonds": ["Al–N 1.78 Å, order 1.11"], "charges_e": ["Al +0.58"], "dipole_D": 0.0, "symmetry_number": 6}, "Hf(N(CH3)2)Cl3": {"spin": "singlet", "reacting_bonds": ["Hf–N 1.98 Å, order 1.20"], "charges_e": ["Hf +0.66"], "dipole_D": 3.46, "symmetry_number": 1}, "Al(N(CH3)2)2Cl": {"spin": "singlet", "reacting_bonds": ["Al–Cl 2.10 Å, order 1.13"], "charges_e": ["Al +0.57"], "dipole_D": 2.26, "symmetry_number": 2}}, "reaction_enthalpy_at_298_K_kJ_mol": {"ωB97M-V": -18.3, "PW6B95-D3(BJ)": -18.0, "PBE0-D3(BJ)": -20.7, "r²SCAN-D4": -18.4, "range": "2.7 kJ/mol, 14% of their mean size", "signs": "agree"}, "of_which_zero_point_kJ_mol": 0.3, "reaction_entropy_at_298_K_J_mol_K": 35.2, "ωB97M-V_reaction_free_energy_at_1_bar_kJ_mol": {"100 °C": -31.2, "200 °C": -34.4, "300 °C": -37.5, "400 °C": -40.6}, "paths": [{"whole_spin": "singlet", "tries": 100, "path": "The lowest found. A lower one may exist.", "stages": [{"no_barrier": "On the potential the free reactants can fall together into an intermediate with both the old and the new bonds with no barrier. ωB97X-D3(BJ) single points at 23 places on that approach, from +4 to -185 kJ/mol over those molecules in their lowest spins, show none over 4 kJ/mol, though one between two of them wouldn't show, and that functional and basis tend to bind more than ωB97M-V does."}, {"no_barrier": "On the potential the free products can fall together into an intermediate with both the old and the new bonds with no barrier. ωB97X-D3(BJ) single points at 26 places on that approach, from +4 to -242 kJ/mol over those molecules in their lowest spins, show none over 4 kJ/mol, though one between two of them wouldn't show, and that functional and basis tend to bind more than ωB97M-V does."}], "lowest_complexes_found": [{"what": "an intermediate with both the old and the new bonds", "enthalpy_over_the_free_reactants_at_298_K_kJ_mol": {"ωB97M-V": -201.5, "PW6B95-D3(BJ)": -200.9, "PBE0-D3(BJ)": -191.7, "r²SCAN-D4": -178.3, "range": "23.2 kJ/mol, 12% of their mean size", "signs": "agree"}, "entropy_at_298_K_J_mol_K": -193.1, "parting": ["Hf–Cl 2.69 Å, order 0.43", "Al–N 1.89 Å, order 0.72"], "forming": ["Hf–N 2.36 Å, order 0.49", "Al–Cl 2.25 Å, order 0.80"], "other_bonds_between_the_two": ["Hf–N 2.36 Å, order 0.49"], "charge_on_the_first_reactants_atoms_e": -0.17}, {"what": "the products' complex", "enthalpy_over_the_free_reactants_at_298_K_kJ_mol": {"ωB97M-V": -199.3, "PW6B95-D3(BJ)": -195.3, "PBE0-D3(BJ)": -194.0, "r²SCAN-D4": -183.9, "range": "15.4 kJ/mol, 8% of their mean size", "signs": "agree"}, "entropy_at_298_K_J_mol_K": -198.5, "parting": ["Hf–Cl 4.00 Å, order 0.00", "Al–N 1.93 Å, order 0.62"], "forming": ["Hf–N 2.24 Å, order 0.65", "Al–Cl 2.13 Å, order 1.16"], "other_bonds_between_the_two": ["Hf–N 2.24 Å, order 0.65"], "charge_on_the_first_reactants_atoms_e": -0.19}]}], "rates": {"no_saddle": "The methods enter only by the reaction's free energy, so their agreement says nothing of the rate's error.", "°C": [100, 200, 300, 400], "log10_rate_constant_cm3_per_molecule_and_s": {"hard spheres": [-9.7, -9.6, -9.6, -9.5]}, "ωB97M-V_log10_chance_per_collision": [0.0, 0.0, 0.0, 0.0], "ωB97M-V_limited_at_300_°C_by": "the reactants' meeting, so this is only a ceiling, and the need to line up can make the real rate far lower"}, "doubts": ["Some of these results are doubtful; see the notes after them."], "notes_on_the_results": {"doubts": ["At 100 °C and 1 bar a complex's free energy in ωB97M-V is 98 kJ/mol under both the free reactants' and the products'. So once collisions have cooled it the pair can be held there, and the products may come far more slowly than this rate, which counts only free reactants."]}, "run_times": ["search over shapes, conformers and spins, with the learned potential OrbMol-v2, 3 runs (5 to 20 atoms): 17 to 57 s each on 4 vCPUs (AMD EPYC).", "ωB97X-D3(BJ) relaxations and vibrations, and single points in four functionals, in PySCF, 3 runs (5 to 20 atoms): 181 to 1,005 s each on 8 vCPUs (AMD EPYC).", "search over shapes, conformers and spins, with the learned potential OrbMol-v2 (28 atoms): 123 s on 16 vCPUs (AMD EPYC).", "ωB97X-D3(BJ) relaxations and vibrations, and single points in four functionals, in PySCF (28 atoms): 1,302 s on 16 vCPUs (AMD EPYC).", "search for a reaction's path, with the learned potential OrbMol-v2 (33 atoms): 1,350 s on 16 vCPUs (AMD EPYC).", "ωB97X-D3(BJ) single points along a path, in PySCF, 2 runs (33 atoms): 997 to 1,350 s each on 32 vCPUs (AMD EPYC).", "ωB97X-D3(BJ) relaxation of a complex, its vibrations, and single points in four functionals, in PySCF, 2 runs (33 atoms): 5,845 to 6,446 s each on 32 vCPUs (AMD EPYC, Intel Xeon)."]}